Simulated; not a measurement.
{"material": "R3m MoS₂(0001) on F-43m AgI(111)B", "family": "junctions of semiconductors and insulators", "design": {"substrate": "AgI", "film": "MoS2 R3m", "fit": 1}, "method": "One abrupt interface between two stoichiometric slabs in vacuum, at 0 K, with the film strained to the substrate. Indices are on the axes of each space group's standard setting. Each crystal was relaxed beforehand in r²SCAN+rVV10 in VASP. The learned potential PET-MAD ranked its faces and endings, and with D3 chose the arrangement, and but for magnetic metals and some other magnets set the film's thinning and inner displacements and each slab's far face, which DFT holds as they are. r²SCAN+rVV10 in our DFT code (PAW, 480 eV, dipole correction) relaxed up to 6 Å on each side of the interface, and the same atoms of each slab alone, for up to three pairs of endings. The values are those of the pair with the highest work of separation less the cost of its two cuts, which is the potential's less what the bare slabs gain in DFT. Band edges are those of the unstrained bulk crystals in HSE06, plus any spin–orbit shift from r²SCAN in VASP, lined up by the atoms' potentials in each slab's middle, and followed to the interface along any field there.", "check_against_measurements": {"summary": "The valence offsets were compared with published measurements on 103 pairs, whatever face was measured, and the conduction offsets on 40, many of them derived from measured gaps. They were 0.91 and 0.93 eV off (root mean square). Half of the valence offsets were within 0.38 eV, but 19 missed by over 1 eV, and the worst by 3.9 eV. Sorted afterwards, those with a face that is said to be made neutral by a partly filled plane, or with a warning of a field, did no better than predicting no change, and those with a gap of over 6 eV were about 1.2 eV off. The work and the dipole are unchecked. About a fifth of the library was added after this comparison: most of its magnets, ordered alloys and semimetals, every crystal of over 24 atoms, and those with Pr, Nd or a noble gas.", "properties": {"valence offset": {"bar": "missed, with a mean error in a change of 0.92 eV, against a bar of 0.35 and 1.76 for predicting no change", "least_change_taken_as_resolved": "0.95 eV"}, "conduction offset": {"bar": "missed, with a mean error in a change of 0.70 eV, against a bar of 0.35 and 1.42 for predicting no change", "least_change_taken_as_resolved": "0.95 eV"}}}, "warnings": ["Nothing tests how far the two crystals would react in time, or whether this interface could be grown. Other faces, endings or oxygen contents can give very different values."], "caution": "Some of these results are doubtful; see the notes after them.", "substrate": {"formula": "AgI", "space_group": "F-43m", "lattice_lengths_A": [6.512, 6.512, 6.512], "face": "(111)B", "cells_in_the_ending": 4, "outer_planes_before_relaxing": "Ag, I₄ at 2.8 Å", "on_the_relaxed_bare_face": "each element's outermost atom lies at a depth of 0.0 Å for I and 1.2 Å for Ag", "hse06_gap_eV": 2.28, "r2scan_rvv10_gap_without_spin_orbit_coupling_eV": 1.75, "spin_orbit_coupling_included": true, "bare_ionisation_energy_eV": 6.51, "bare_electron_affinity_eV": 4.23}, "film": {"formula": "MoS2", "space_group": "R3m", "lattice_lengths_A": [3.178, 3.178, 18.608], "face": "(0001)", "cells_in_the_ending": 1, "outer_planes_before_relaxing": "S, Mo at 1.6 Å", "on_the_relaxed_bare_face": "each element's outermost atom lies at a depth of 0.0 Å for S and 1.6 Å for Mo", "note": "The lattice lengths are the unstrained crystal's, and the bare levels the strained film's.", "hse06_gap_eV": 1.41, "r2scan_rvv10_gap_without_spin_orbit_coupling_eV": 1.02, "spin_orbit_coupling_included": true, "bare_ionisation_energy_eV": 5.56, "bare_electron_affinity_eV": 4.15}, "fit": "9 cells of MoS₂(0001) on 4 of AgI(111)B, with [11-20] along [10-1], in 73.5 Å² and 156 atoms; the film is strained by −3.4% and −3.4% in the plane and +2.0% along its normal", "values": {"valence_offset_eV": 0.05, "conduction_offset_eV": -0.81, "work_of_separation_J_per_m2": 0.25, "shortest_distance_across_A": 2.59, "interface_dipole_eV": -0.89, "alignment": "between types I and II, as the two valence edges are nearly level"}, "standard_errors": {}, "definitions": {"valence_offset_eV": "The film's valence edge less the substrate's.", "conduction_offset_eV": "The film's conduction edge less the substrate's.", "work_of_separation_J_per_m2": "The energy to part the interface into two relaxed slabs, with the film still strained.", "shortest_distance_across_A": "The shortest distance between an atom of the substrate and one of the film.", "interface_dipole_eV": "How far joining raises the film's levels against the substrate's, from where a common vacuum level puts them."}, "search": ["the learned potential PET-MAD, with D3's dispersion, relaxed 32 placings of 2 pairs of endings, and has a work of separation of 0.27 J/m² for this one", "AgI(111)B is made neutral by a partly filled outer plane, and ends, before relaxing and in 4 cells of its face, in Ag, I₄ at 2.8 Å", "MoS₂ ends, before relaxing and in one cell of its face, in S, Mo at 1.6 Å"], "other_endings": ["in the same DFT with AgI ending in I₃, Ag₄ at 0.9 Å, which ranks 0.21 J/m² behind: valence offset +0.59 eV, conduction offset −0.28 eV, dipole −0.04 eV and work of separation 0.20 J/m², with a bare ionisation energy of 6.19 eV for AgI and S–I nearest across (its joined cell's furthest atom, of Ag, moved 1.29 Å; less sure, for a field in a slab, states deep in a bare slab's gap, a rearranged joined cell and a slab that may have changed form)"], "bonding": "shortest distance across 2.59 Å (S–Ag, the film's atom first); contacts within 1.17 times their covalent radii and 0.7 Å of both atoms' shortest: S–Ag 1.4 per nm² at 2.59 Å", "structure": {"cell_A": [[9.21, 0.0, 0.0], [-4.605, 7.976, 0.0], [0.0, 0.0, 57.6]], "symbols": "Ag Ag Ag I I I I Ag Ag Ag Ag I I I I Ag Ag Ag Ag I I I I Ag Ag Ag Ag I I I I Ag Ag Ag Ag I I I I Ag Ag Ag Ag I I I I Ag S Mo S S Mo S S Mo S S Mo S S Mo S S Mo S S Mo S S Mo S S Mo S S Mo S S Mo S S Mo S S Mo S S Mo S S Mo S S Mo S S Mo S S Mo S S Mo S S Mo S S Mo S S Mo S S Mo S S Mo S S Mo S S Mo S S Mo S S Mo S S Mo S S Mo S S Mo S S Mo S S Mo S S Mo S S Mo S S Mo S", "substrate_atoms": 48, "positions_from_the_learned_potential_A": [[0.08, 0.86, 7.37], [-2.31, 5.1, 7.4], [4.44, 0.83, 7.25], [0.18, 6.13, 6.69], [2.27, 2.48, 6.76], [4.42, 6.17, 6.71], [6.87, 2.3, 6.71], [2.31, 1.25, 9.3], [-0.0, 5.24, 9.34], [6.91, 1.23, 9.32], [4.6, 5.23, 9.33], [2.3, 6.65, 10.44], [4.6, 2.66, 10.44], [-2.3, 6.65, 10.44], [-0.0, 2.66, 10.44], [4.6, 2.66, 13.26], [2.3, 6.65, 13.26], [-0.0, 2.66, 13.26], [-2.3, 6.65, 13.26], [0.0, 0.0, 14.2], [6.91, 3.99, 14.2], [4.6, 0.0, 14.2], [2.3, 3.99, 14.2], [-2.3, 3.99, 17.02], [-0.0, 0.0, 17.02], [2.3, 3.99, 17.02], [4.6, 0.0, 17.02], [2.3, 1.33, 17.96], [0.0, 5.32, 17.96], [6.91, 1.33, 17.96], [4.6, 5.32, 17.96], [0.0, 5.32, 20.78], [2.3, 1.33, 20.78], [4.6, 5.32, 20.78], [6.91, 1.33, 20.78], [4.6, 2.67, 21.74], [2.31, 6.64, 21.75], [-0.01, 2.65, 21.69], [-2.29, 6.65, 21.72], [2.37, 6.47, 24.62], [4.5, 2.81, 24.59], [-1.95, 6.83, 24.54], [-0.51, 2.36, 24.43], [-2.35, 4.14, 25.52], [-4.48, 7.84, 25.51], [1.95, 3.77, 25.4], [4.87, 0.16, 25.5], [4.22, 5.09, 26.41], [2.93, 2.51, 50.91], [4.47, 1.63, 49.32], [2.93, 2.51, 47.73], [2.94, 4.28, 44.7], [4.47, 3.39, 43.11], [2.94, 4.28, 41.53], [4.47, 3.39, 38.38], [2.94, 2.5, 36.79], [4.47, 3.39, 35.2], [2.92, 2.5, 32.17], [4.46, 1.61, 30.59], [2.93, 2.48, 28.99], [6.0, 2.51, 50.91], [7.54, 1.63, 49.32], [6.0, 2.51, 47.73], [6.01, 4.28, 44.7], [-1.67, 3.39, 43.11], [6.01, 4.28, 41.53], [-1.67, 3.39, 38.38], [6.01, 2.5, 36.79], [-1.67, 3.39, 35.2], [6.0, 2.5, 32.17], [7.53, 1.61, 30.57], [5.99, 2.48, 28.99], [-0.14, 2.51, 50.91], [1.4, 1.63, 49.32], [-0.14, 2.51, 47.73], [-0.13, 4.28, 44.7], [1.4, 3.39, 43.11], [-0.13, 4.28, 41.53], [1.4, 3.39, 38.38], [-0.13, 2.5, 36.79], [1.4, 3.39, 35.2], [-0.14, 2.49, 32.17], [1.39, 1.61, 30.58], [-0.14, 2.5, 28.98], [-0.14, 7.83, 50.91], [1.4, 6.94, 49.32], [-0.14, 7.83, 47.73], [4.47, 1.62, 44.7], [6.01, 0.73, 43.11], [4.47, 1.62, 41.53], [6.01, 0.73, 38.38], [-0.13, 7.82, 36.79], [6.01, 0.73, 35.2], [-0.14, 7.81, 32.18], [1.39, 6.92, 30.59], [-0.15, 7.81, 29.02], [2.93, 7.83, 50.91], [4.47, 6.94, 49.32], [2.93, 7.83, 47.73], [7.54, 1.62, 44.7], [-0.13, 0.73, 43.11], [7.54, 1.62, 41.53], [-0.13, 0.73, 38.38], [2.94, 7.82, 36.79], [-0.13, 0.73, 35.2], [2.93, 7.81, 32.17], [4.46, 6.93, 30.57], [2.92, 7.81, 28.99], [-3.21, 7.83, 50.91], [-1.67, 6.94, 49.32], [-3.21, 7.83, 47.73], [1.4, 1.62, 44.7], [2.94, 0.73, 43.11], [1.4, 1.62, 41.53], [2.94, 0.73, 38.38], [-3.2, 7.82, 36.79], [2.94, 0.73, 35.2], [-3.22, 7.82, 32.18], [-1.68, 6.92, 30.6], [-3.2, 7.81, 29.0], [1.4, 5.17, 50.91], [2.93, 4.28, 49.32], [1.4, 5.17, 47.73], [1.4, 6.94, 44.7], [2.94, 6.05, 43.11], [1.4, 6.94, 41.53], [2.94, 6.05, 38.38], [1.4, 5.16, 36.79], [2.94, 6.05, 35.2], [1.4, 5.15, 32.17], [2.92, 4.26, 30.57], [1.38, 5.16, 28.99], [4.47, 5.17, 50.91], [6.0, 4.28, 49.32], [4.47, 5.17, 47.73], [4.47, 6.94, 44.7], [-3.2, 6.05, 43.11], [4.47, 6.94, 41.53], [-3.2, 6.05, 38.38], [4.47, 5.16, 36.79], [-3.2, 6.05, 35.2], [4.46, 5.15, 32.15], [6.0, 4.26, 30.57], [4.46, 5.15, 28.98], [-1.67, 5.17, 50.91], [-0.14, 4.28, 49.32], [-1.67, 5.17, 47.73], [-1.67, 6.94, 44.7], [-0.13, 6.05, 43.11], [-1.67, 6.94, 41.53], [-0.13, 6.05, 38.38], [-1.67, 5.16, 36.79], [-0.13, 6.05, 35.2], [-1.68, 5.14, 32.18], [-0.14, 4.26, 30.58], [-1.67, 5.16, 29.0]], "relaxed_positions_A": [[0.08, 0.86, 7.37], [-2.31, 5.1, 7.4], [4.44, 0.83, 7.25], [0.18, 6.13, 6.69], [2.27, 2.48, 6.76], [4.42, 6.17, 6.71], [6.87, 2.3, 6.71], [2.31, 1.25, 9.3], [-0.0, 5.24, 9.34], [6.91, 1.23, 9.32], [4.6, 5.23, 9.33], [2.3, 6.65, 10.44], [4.6, 2.66, 10.44], [-2.3, 6.65, 10.44], [0.0, 2.66, 10.44], [4.6, 2.66, 13.26], [2.3, 6.65, 13.26], [0.0, 2.66, 13.26], [-2.3, 6.65, 13.26], [0.0, 0.0, 14.2], [6.91, 3.99, 14.2], [4.6, 0.0, 14.2], [2.3, 3.99, 14.2], [-2.3, 3.99, 17.02], [0.0, 0.0, 17.02], [2.3, 3.99, 17.02], [4.6, 0.0, 17.02], [2.3, 1.33, 17.96], [0.0, 5.32, 17.96], [6.91, 1.33, 17.96], [4.6, 5.32, 17.96], [0.0, 5.32, 20.78], [2.3, 1.33, 20.78], [4.6, 5.32, 20.78], [6.91, 1.33, 20.78], [4.61, 2.67, 21.74], [2.31, 6.64, 21.74], [-0.0, 2.65, 21.7], [-2.29, 6.65, 21.72], [2.37, 6.48, 24.59], [4.51, 2.81, 24.58], [-1.97, 6.84, 24.52], [-0.53, 2.34, 24.41], [-2.34, 4.14, 25.52], [-4.48, 7.85, 25.53], [1.96, 3.78, 25.41], [4.86, 0.15, 25.49], [4.25, 5.1, 26.4], [2.92, 2.5, 51.04], [4.45, 1.62, 49.45], [2.92, 2.5, 47.86], [2.92, 4.27, 44.83], [4.46, 3.38, 43.24], [2.92, 4.27, 41.66], [4.46, 3.38, 38.51], [2.92, 2.49, 36.92], [4.46, 3.38, 35.33], [2.92, 2.5, 32.17], [4.46, 1.61, 30.59], [2.93, 2.49, 28.98], [5.99, 2.5, 51.04], [7.52, 1.62, 49.45], [5.99, 2.5, 47.86], [5.99, 4.27, 44.83], [-1.68, 3.38, 43.24], [5.99, 4.27, 41.66], [-1.68, 3.38, 38.51], [5.99, 2.49, 36.92], [-1.68, 3.38, 35.33], [6.0, 2.5, 32.16], [7.53, 1.61, 30.57], [5.99, 2.49, 28.98], [-0.15, 2.5, 51.04], [1.38, 1.62, 49.45], [-0.15, 2.5, 47.86], [-0.15, 4.27, 44.83], [1.39, 3.38, 43.24], [-0.15, 4.27, 41.66], [1.39, 3.38, 38.51], [-0.15, 2.49, 36.92], [1.39, 3.38, 35.33], [-0.15, 2.49, 32.16], [1.39, 1.61, 30.57], [-0.14, 2.5, 28.98], [-0.15, 7.82, 51.04], [1.38, 6.93, 49.45], [-0.15, 7.82, 47.86], [4.46, 1.61, 44.83], [5.99, 0.72, 43.24], [4.46, 1.61, 41.66], [5.99, 0.72, 38.51], [-0.15, 7.81, 36.92], [5.99, 0.72, 35.33], [-0.14, 7.82, 32.19], [1.39, 6.93, 30.59], [-0.15, 7.81, 29.02], [2.92, 7.82, 51.04], [4.45, 6.93, 49.45], [2.92, 7.82, 47.86], [7.53, 1.61, 44.83], [-0.15, 0.72, 43.24], [7.53, 1.61, 41.66], [-0.15, 0.72, 38.51], [2.92, 7.81, 36.92], [-0.15, 0.72, 35.33], [2.93, 7.82, 32.17], [4.46, 6.93, 30.57], [2.92, 7.81, 28.98], [-3.22, 7.82, 51.04], [-1.69, 6.93, 49.45], [-3.22, 7.82, 47.86], [1.39, 1.61, 44.83], [2.92, 0.72, 43.24], [1.39, 1.61, 41.66], [2.92, 0.72, 38.51], [-3.22, 7.81, 36.92], [2.92, 0.72, 35.33], [-3.22, 7.82, 32.17], [-1.68, 6.93, 30.6], [-3.2, 7.81, 28.99], [1.38, 5.16, 51.04], [2.92, 4.27, 49.45], [1.38, 5.16, 47.86], [1.39, 6.93, 44.83], [2.92, 6.04, 43.24], [1.39, 6.93, 41.66], [2.92, 6.04, 38.51], [1.39, 5.15, 36.92], [2.92, 6.04, 35.33], [1.39, 5.15, 32.17], [2.92, 4.26, 30.57], [1.39, 5.16, 28.99], [4.45, 5.16, 51.04], [5.99, 4.27, 49.45], [4.45, 5.16, 47.86], [4.46, 6.93, 44.83], [-3.22, 6.04, 43.24], [4.46, 6.93, 41.66], [-3.22, 6.04, 38.51], [4.46, 5.15, 36.92], [-3.22, 6.04, 35.33], [4.46, 5.15, 32.15], [6.0, 4.27, 30.57], [4.46, 5.15, 28.98], [-1.69, 5.16, 51.04], [-0.15, 4.27, 49.45], [-1.69, 5.16, 47.86], [-1.68, 6.93, 44.83], [-0.15, 6.04, 43.24], [-1.68, 6.93, 41.66], [-0.15, 6.04, 38.51], [-1.68, 5.15, 36.92], [-0.15, 6.04, 35.33], [-1.68, 5.14, 32.17], [-0.14, 4.27, 30.58], [-1.67, 5.17, 28.99]], "largest_force_eV_per_A": 0.042}, "notes_on_the_results": {"known_limit": "No atom of AgI moved so far in the joined cell, so that slab may have rearranged differently there, or not at all. Our DFT code often warns that a k-mesh, which is shifted off Γ, lacks the crystal's symmetry. For 107 bulk crystals with that warning, the HSE06 gaps were within 0.1 eV of VASP's. Its effect on the slabs is untested.", "warnings": ["AgI's bare levels, and so the dipole, are those of its partly filled plane, and may be far from a real surface's. So may the line-up, where the crystals hardly bond.", "The joined cell has rearranged, moving an atom of Ag in AgI by 2.9 Å, and another search could end elsewhere.", "Alone, the slab of AgI has rearranged, moving an atom of Ag by 4.5 Å, much as in the joined cell. Its bare levels are that slab's, and the work is measured against it."]}, "run_times": ["structure search with the learned potential PET-MAD and D3 (156 atoms): 290 s on 16 vCPUs (AMD EPYC).", "r²SCAN+rVV10 potentials and edges of a bulk crystal in our DFT code, 2 runs (2 to 3 atoms): 6 to 9 s each on 16 vCPUs (AMD EPYC).", "HSE06 band edges of a bulk crystal in our DFT code, 2 runs (2 to 3 atoms): 8 to 17 s each on 16 vCPUs (AMD EPYC).", "r²SCAN+rVV10 relaxation of a slab in our DFT code, 5 runs (48 to 156 atoms): 27 to 476 s each on 16 vCPUs (AMD EPYC, Intel Xeon).", "r²SCAN+rVV10 single point of a slab in our DFT code, 2 runs (156 atoms): 297 to 369 s each on 60 vCPUs (Intel Xeon).", "r²SCAN+rVV10 single point of a slab in our DFT code, 3 runs (48 to 108 atoms): 73 to 208 s each on 16 vCPUs (AMD EPYC, Intel Xeon)."]}